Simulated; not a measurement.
{"material": "R-3m CsICl₂(01-12) on I-42d CuAlTe₂(103)", "family": "junctions of semiconductors and insulators", "design": {"substrate": "CuAlTe2", "film": "CsICl2", "fit": 1}, "method": "One abrupt interface between two stoichiometric slabs in vacuum, at 0 K, with the film strained to the substrate. Indices are on the axes of each space group's standard setting. Each crystal was relaxed beforehand in r²SCAN+rVV10 in VASP. The learned potential PET-MAD ranked its faces and endings, and with D3 chose the arrangement, and but for magnetic metals and some other magnets set the film's thinning and inner displacements and each slab's far face, which DFT holds as they are. r²SCAN+rVV10 in our DFT code (PAW, 480 eV, dipole correction) relaxed up to 6 Å on each side of the interface, and the same atoms of each slab alone, for up to three pairs of endings. The values are those of the pair with the highest work of separation less the cost of its two cuts, which is the potential's less what the bare slabs gain in DFT. Band edges are those of the unstrained bulk crystals in HSE06, plus any spin–orbit shift from r²SCAN in VASP, lined up by the atoms' potentials in each slab's middle, and followed to the interface along any field there.", "check_against_measurements": {"summary": "The valence offsets were compared with published measurements on 103 pairs, whatever face was measured, and the conduction offsets on 40, many of them derived from measured gaps. They were 0.91 and 0.93 eV off (root mean square). Half of the valence offsets were within 0.38 eV, but 19 missed by over 1 eV, and the worst by 3.9 eV. Sorted afterwards, those with a face that is said to be made neutral by a partly filled plane, or with a warning of a field, did no better than predicting no change, and those with a gap of over 6 eV were about 1.2 eV off. The work and the dipole are unchecked. About a fifth of the library was added after this comparison: most of its magnets, ordered alloys and semimetals, every crystal of over 24 atoms, and those with Pr, Nd or a noble gas.", "properties": {"valence offset": {"bar": "missed, with a mean error in a change of 0.92 eV, against a bar of 0.35 and 1.76 for predicting no change", "least_change_taken_as_resolved": "0.95 eV"}, "conduction offset": {"bar": "missed, with a mean error in a change of 0.70 eV, against a bar of 0.35 and 1.42 for predicting no change", "least_change_taken_as_resolved": "0.95 eV"}}}, "known_limit": "Our DFT code often warns that a k-mesh, which is shifted off Γ, lacks the crystal's symmetry. For 107 bulk crystals with that warning, the HSE06 gaps were within 0.1 eV of VASP's. Its effect on the slabs is untested.", "warnings": ["Nothing tests how far the two crystals would react in time, or whether this interface could be grown. Other faces, endings or oxygen contents can give very different values."], "caution": "Some of these results are doubtful; see the notes after them.", "substrate": {"formula": "CuAlTe2", "space_group": "I-42d", "lattice_lengths_A": [6.017, 6.017, 11.96], "face": "(103)", "cells_in_the_ending": 1, "outer_planes_before_relaxing": "Te, Al at 0.4 Å, Te at 0.8 Å, Al at 1.2 Å", "on_the_relaxed_bare_face": "each element's outermost atom lies at a depth of 0.0 Å for Te, 1.3 Å for Al and 2.2 Å for Cu", "hse06_gap_eV": 2.11, "r2scan_rvv10_gap_without_spin_orbit_coupling_eV": 1.69, "spin_orbit_coupling_included": true, "bare_ionisation_energy_eV": 5.67, "bare_electron_affinity_eV": 3.55}, "film": {"formula": "CsICl2", "space_group": "R-3m", "lattice_lengths_A": [6.236, 6.236, 12.248], "face": "(01-12)", "cells_in_the_ending": 1, "outer_planes_before_relaxing": "Cl, CsI at 1.7 Å", "on_the_relaxed_bare_face": "each element's outermost atom lies at a depth of 0.0 Å for Cl, 1.7 Å for I and 1.9 Å for Cs", "note": "The lattice lengths are the unstrained crystal's, and the bare levels the strained film's.", "hse06_gap_eV": 3.21, "r2scan_rvv10_gap_without_spin_orbit_coupling_eV": 2.47, "spin_orbit_coupling_included": true, "bare_ionisation_energy_eV": 6.88, "bare_electron_affinity_eV": 3.67}, "fit": "4 cells of CsICl₂(01-12) on 2 of CuAlTe₂(103), with [2-1-10] along [010], in 130.3 Å² and 176 atoms; the film is strained by −0.5% and −3.5% in the plane and +2.2% along its normal", "values": {"valence_offset_eV": -1.22, "conduction_offset_eV": -0.12, "work_of_separation_J_per_m2": 0.62, "shortest_distance_across_A": 2.15, "interface_dipole_eV": -0.0, "alignment": "between types I and II, as the two conduction edges are nearly level"}, "standard_errors": {}, "definitions": {"valence_offset_eV": "The film's valence edge less the substrate's.", "conduction_offset_eV": "The film's conduction edge less the substrate's.", "work_of_separation_J_per_m2": "The energy to part the interface into two relaxed slabs, with the film still strained.", "shortest_distance_across_A": "The shortest distance between an atom of the substrate and one of the film.", "interface_dipole_eV": "How far joining raises the film's levels against the substrate's, from where a common vacuum level puts them."}, "search": ["the learned potential PET-MAD, with D3's dispersion, relaxed 32 placings of 2 pairs of endings, and has a work of separation of 0.65 J/m² for this one", "CuAlTe₂ ends, before relaxing and in one cell of its face, in Te, Al at 0.4 Å, Te at 0.8 Å, Al at 1.2 Å", "CsICl₂ ends, before relaxing and in one cell of its face, in Cl, CsI at 1.7 Å"], "other_endings": ["in the same DFT with CuAlTe₂ ending in Cu, Te at 0.4 Å, Cu at 0.8 Å, Te at 1.3 Å, which ranks 0.18 J/m² behind: valence offset −1.11 eV, conduction offset −0.01 eV, dipole +0.08 eV and work of separation 0.43 J/m², with a bare ionisation energy of 5.69 eV for CuAlTe₂ and Cl–Al nearest across (its joined cell's furthest atom, of Cl, moved 3.24 Å; less sure, for a field in a slab, next to no gap in the joined cell, a rearranged joined cell, a rearranged bare slab and the start of a reaction or of mixing)"], "bonding": "shortest distance across 2.15 Å (Cl–Al, the film's atom first); contacts within 1.17 times their covalent radii and 0.7 Å of both atoms' shortest: Cl–Al 2.3 per nm² at 2.15–2.27 Å, I–Te 0.8 per nm² at 2.81 Å, Cs–Te 1.5 per nm² at 3.97–4.38 Å", "structure": {"cell_A": [[6.017, 0.0, 0.0], [0.0, 21.655, 0.0], [0.0, 0.0, 56.0]], "symbols": "Cu Te Cu Te Al Te Al Te Cu Te Cu Te Al Te Al Te Cu Te Cu Te Al Te Al Te Cu Te Cu Te Al Te Al Te Cu Te Cu Te Al Te Al Te Cu Te Cu Te Al Te Al Te Cu Te Cu Te Al Te Al Te Cu Te Cu Te Al Te Al Te Cu Te Cu Te Al Te Al Te Cu Te Cu Te Al Te Al Te Cu Te Cu Te Al Te Al Te Cu Te Cu Te Al Te Al Te Cl Cs I Cl Cl Cs I Cl Cl Cs I Cl Cl Cs I Cl Cl Cs I Cl Cl Cs I Cl Cl Cs I Cl Cl Cs I Cl Cl Cs I Cl Cl Cs I Cl Cl Cs I Cl Cl Cs I Cl Cl Cs I Cl Cl Cs I Cl Cl Cs I Cl Cl Cs I Cl Cl Cs I Cl Cl Cs I Cl Cl Cs I Cl Cl Cs I Cl", "substrate_atoms": 96, "positions_from_the_learned_potential_A": [[5.9, 20.84, 9.45], [1.4, 9.54, 7.41], [2.52, 7.64, 8.67], [1.44, 5.44, 8.0], [2.33, 3.64, 9.51], [1.48, 1.23, 8.91], [0.04, 10.0, 9.51], [4.64, 7.78, 10.09], [0.36, 5.5, 10.29], [4.56, 3.65, 10.88], [0.11, 1.48, 11.1], [1.5, 10.38, 11.75], [3.04, 8.25, 12.1], [1.45, 6.18, 12.53], [3.01, 4.1, 12.95], [1.5, 1.97, 13.33], [0.0, 10.77, 13.78], [4.57, 8.69, 14.19], [0.0, 6.61, 14.61], [4.51, 4.57, 15.05], [0.0, 2.45, 15.44], [4.46, 0.37, 15.86], [3.01, 9.11, 16.27], [1.5, 6.99, 16.66], [3.01, 4.95, 17.1], [1.56, 2.87, 17.52], [3.01, 0.8, 17.93], [4.51, 9.59, 18.38], [0.0, 7.46, 18.76], [4.46, 5.38, 19.18], [0.0, 3.3, 19.59], [4.51, 1.18, 19.98], [3.01, 9.97, 20.42], [1.56, 7.89, 20.84], [3.01, 5.82, 21.29], [1.52, 3.76, 21.67], [2.99, 1.62, 22.06], [4.43, 10.45, 22.49], [6.02, 8.43, 22.91], [4.62, 6.19, 23.26], [0.15, 4.18, 23.81], [4.62, 2.1, 24.02], [5.93, 21.59, 24.58], [1.43, 8.83, 25.04], [2.58, 6.56, 24.78], [1.42, 4.65, 26.0], [3.02, 2.58, 26.03], [1.73, 0.34, 26.32], [2.89, 10.01, 9.45], [4.41, 20.36, 7.41], [5.53, 18.47, 8.67], [4.45, 16.27, 8.0], [5.34, 14.47, 9.51], [4.48, 12.06, 8.91], [3.05, 20.83, 9.51], [1.63, 18.6, 10.09], [3.36, 16.33, 10.29], [1.55, 14.48, 10.88], [3.12, 12.31, 11.1], [4.51, 21.21, 11.75], [0.03, 19.08, 12.1], [4.46, 17.01, 12.53], [0.0, 14.93, 12.95], [4.51, 12.8, 13.33], [3.01, 21.59, 13.78], [1.56, 19.51, 14.19], [3.01, 17.43, 14.61], [1.5, 15.4, 15.05], [3.01, 13.27, 15.44], [1.45, 11.19, 15.86], [0.0, 19.94, 16.27], [4.51, 17.82, 16.66], [0.0, 15.78, 17.1], [4.57, 13.7, 17.52], [0.0, 11.62, 17.93], [1.5, 20.41, 18.38], [3.01, 18.29, 18.76], [1.45, 16.21, 19.18], [3.01, 14.13, 19.59], [1.5, 12.01, 19.98], [0.0, 20.8, 20.42], [4.57, 18.72, 20.84], [0.01, 16.64, 21.28], [4.5, 14.61, 21.71], [0.02, 12.51, 22.11], [1.47, 21.19, 22.52], [3.06, 19.11, 23.0], [1.54, 16.97, 23.31], [3.08, 14.97, 23.87], [1.56, 12.89, 24.18], [3.09, 10.84, 24.67], [4.47, 19.54, 25.13], [5.98, 17.42, 25.38], [4.47, 15.37, 26.0], [5.84, 13.12, 26.19], [4.43, 11.12, 26.78], [1.03, 2.42, 48.59], [4.03, 1.56, 46.7], [1.02, 20.52, 46.89], [1.03, 0.75, 45.1], [4.04, 20.43, 44.35], [1.03, 3.37, 42.62], [4.04, 0.66, 42.62], [4.05, 2.57, 40.91], [1.02, 0.63, 40.19], [4.04, 21.47, 38.48], [1.03, 2.52, 38.48], [1.04, 20.67, 36.77], [4.03, 2.49, 36.05], [1.03, 1.68, 34.34], [4.04, 20.63, 34.34], [4.05, 0.86, 32.61], [1.03, 20.46, 31.86], [3.94, 3.46, 30.67], [1.18, 0.17, 29.07], [4.54, 2.86, 27.52], [1.03, 18.66, 48.59], [4.03, 17.8, 46.7], [1.02, 15.1, 46.89], [1.03, 16.99, 45.1], [4.04, 15.02, 44.35], [1.03, 19.61, 42.62], [4.04, 16.9, 42.62], [4.05, 18.81, 40.91], [1.02, 16.87, 40.19], [4.04, 16.06, 38.48], [1.03, 18.76, 38.48], [1.04, 15.26, 36.77], [4.03, 18.73, 36.05], [1.03, 17.92, 34.34], [4.04, 15.21, 34.34], [4.06, 17.04, 32.51], [1.08, 15.32, 31.64], [4.08, 19.76, 30.47], [1.1, 16.75, 29.6], [1.26, 18.05, 27.07], [1.03, 13.24, 48.59], [4.03, 12.39, 46.7], [1.02, 9.69, 46.89], [1.03, 11.58, 45.1], [4.04, 9.6, 44.35], [1.03, 14.2, 42.62], [4.04, 11.49, 42.62], [4.05, 13.39, 40.91], [1.02, 11.45, 40.19], [4.04, 10.65, 38.48], [1.03, 13.35, 38.48], [1.04, 9.84, 36.77], [4.03, 13.31, 36.05], [1.03, 12.51, 34.34], [4.04, 9.8, 34.34], [4.06, 11.68, 32.53], [1.06, 9.81, 31.73], [4.13, 14.23, 30.14], [1.12, 11.51, 29.92], [1.22, 13.46, 27.92], [1.03, 7.83, 48.59], [4.03, 6.97, 46.7], [1.02, 4.27, 46.89], [1.03, 6.16, 45.1], [4.04, 4.19, 44.35], [1.03, 8.78, 42.62], [4.04, 6.08, 42.62], [4.05, 7.98, 40.91], [1.02, 6.04, 40.19], [4.04, 5.23, 38.48], [1.03, 7.94, 38.48], [1.04, 4.43, 36.77], [4.03, 7.9, 36.05], [1.03, 7.09, 34.34], [4.04, 4.39, 34.34], [4.03, 6.32, 32.61], [0.95, 4.21, 31.95], [4.09, 8.88, 30.05], [1.0, 6.04, 30.13], [1.05, 7.86, 28.39]], "relaxed_positions_A": [[5.9, 20.84, 9.45], [1.4, 9.54, 7.41], [2.52, 7.64, 8.67], [1.44, 5.44, 8.0], [2.33, 3.64, 9.51], [1.48, 1.23, 8.91], [0.04, 10.0, 9.51], [4.64, 7.78, 10.09], [0.36, 5.5, 10.29], [4.56, 3.65, 10.88], [0.11, 1.48, 11.1], [1.5, 10.38, 11.75], [3.04, 8.25, 12.1], [1.45, 6.18, 12.53], [3.01, 4.1, 12.95], [1.5, 1.97, 13.33], [0.0, 10.77, 13.78], [4.57, 8.69, 14.19], [0.0, 6.61, 14.61], [4.51, 4.57, 15.05], [0.0, 2.45, 15.44], [4.46, 0.37, 15.86], [3.01, 9.11, 16.27], [1.5, 6.99, 16.66], [3.01, 4.95, 17.1], [1.56, 2.87, 17.52], [3.01, 0.8, 17.93], [4.51, 9.59, 18.38], [0.0, 7.46, 18.76], [4.46, 5.38, 19.18], [0.0, 3.3, 19.59], [4.51, 1.18, 19.98], [3.01, 9.97, 20.42], [1.56, 7.89, 20.84], [3.03, 5.82, 21.28], [1.53, 3.77, 21.68], [3.0, 1.62, 22.07], [4.42, 10.46, 22.5], [6.01, 8.43, 22.91], [4.61, 6.19, 23.26], [0.12, 4.17, 23.8], [4.62, 2.09, 24.03], [5.96, 21.59, 24.58], [1.43, 8.84, 25.04], [2.56, 6.55, 24.77], [1.4, 4.63, 25.99], [3.01, 2.54, 26.04], [1.73, 0.29, 26.36], [2.89, 10.01, 9.45], [4.41, 20.36, 7.41], [5.53, 18.47, 8.67], [4.45, 16.27, 8.0], [5.34, 14.47, 9.51], [4.48, 12.06, 8.91], [3.05, 20.83, 9.51], [1.63, 18.6, 10.09], [3.36, 16.33, 10.29], [1.55, 14.48, 10.88], [3.12, 12.31, 11.1], [4.51, 21.21, 11.75], [0.03, 19.08, 12.1], [4.46, 17.01, 12.53], [0.0, 14.93, 12.95], [4.51, 12.8, 13.33], [3.01, 21.59, 13.78], [1.56, 19.51, 14.19], [3.01, 17.43, 14.61], [1.5, 15.4, 15.05], [3.01, 13.27, 15.44], [1.45, 11.19, 15.86], [0.0, 19.94, 16.27], [4.51, 17.82, 16.66], [0.0, 15.78, 17.1], [4.57, 13.7, 17.52], [0.0, 11.62, 17.93], [1.5, 20.41, 18.38], [3.01, 18.29, 18.76], [1.45, 16.21, 19.18], [3.01, 14.13, 19.59], [1.5, 12.01, 19.98], [0.0, 20.8, 20.42], [4.57, 18.72, 20.84], [-0.01, 16.63, 21.25], [4.5, 14.6, 21.73], [0.03, 12.51, 22.12], [1.46, 21.19, 22.52], [3.05, 19.1, 22.99], [1.53, 16.96, 23.26], [3.08, 14.99, 23.89], [1.57, 12.91, 24.21], [3.08, 10.85, 24.68], [4.48, 19.55, 25.09], [6.02, 17.45, 25.35], [4.47, 15.42, 26.01], [5.83, 13.17, 26.2], [4.39, 11.17, 26.8], [1.01, 2.37, 48.59], [4.02, 1.52, 46.71], [1.0, 20.47, 46.9], [1.01, 0.71, 45.11], [4.02, 20.39, 44.36], [1.01, 3.33, 42.63], [4.02, 0.62, 42.63], [4.03, 2.52, 40.92], [1.0, 0.58, 40.19], [4.02, 21.43, 38.49], [1.02, 2.48, 38.49], [1.02, 20.63, 36.78], [4.01, 2.44, 36.05], [1.01, 1.64, 34.35], [4.02, 20.58, 34.35], [4.03, 0.85, 32.67], [1.01, 20.56, 31.98], [3.92, 3.41, 30.66], [1.17, 0.23, 29.12], [4.51, 2.82, 27.55], [1.01, 18.61, 48.59], [4.02, 17.76, 46.71], [1.0, 15.06, 46.9], [1.01, 16.95, 45.11], [4.02, 14.97, 44.36], [1.01, 19.57, 42.63], [4.02, 16.86, 42.63], [4.03, 18.76, 40.92], [1.0, 16.82, 40.19], [4.02, 16.02, 38.49], [1.02, 18.72, 38.49], [1.02, 15.21, 36.78], [4.01, 18.69, 36.05], [1.01, 17.88, 34.35], [4.02, 15.17, 34.35], [4.03, 17.04, 32.64], [1.03, 14.98, 31.98], [4.06, 19.68, 30.48], [1.02, 16.87, 29.83], [1.38, 18.09, 26.88], [1.01, 13.2, 48.59], [4.02, 12.34, 46.71], [1.0, 9.65, 46.9], [1.01, 11.53, 45.11], [4.02, 9.56, 44.36], [1.01, 14.16, 42.63], [4.02, 11.45, 42.63], [4.03, 13.35, 40.92], [1.0, 11.41, 40.19], [4.02, 10.6, 38.49], [1.02, 13.31, 38.49], [1.02, 9.8, 36.78], [4.01, 13.27, 36.05], [1.01, 12.46, 34.35], [4.02, 9.76, 34.35], [4.04, 11.61, 32.57], [1.06, 9.82, 31.69], [4.07, 14.38, 30.25], [1.1, 11.51, 29.88], [1.18, 13.47, 27.98], [1.01, 7.79, 48.59], [4.02, 6.93, 46.71], [1.0, 4.23, 46.9], [1.01, 6.12, 45.11], [4.02, 4.15, 44.36], [1.01, 8.74, 42.63], [4.02, 6.03, 42.63], [4.03, 7.94, 40.92], [1.0, 6.0, 40.19], [4.02, 5.19, 38.49], [1.02, 7.89, 38.49], [1.02, 4.38, 36.78], [4.01, 7.86, 36.05], [1.01, 7.05, 34.35], [4.02, 4.34, 34.35], [4.01, 6.28, 32.65], [0.94, 4.18, 32.0], [4.08, 8.9, 30.05], [0.99, 6.03, 30.15], [1.05, 7.83, 28.41]], "largest_force_eV_per_A": 0.075}, "notes_on_the_results": {"warnings": ["The slab of CuAlTe₂ carries a field, by which its levels are put 0.27 eV higher at the interface than in its middle. The values are less sure for that.", "Alone, the slab of CuAlTe₂ has states deep in its gap, as a face that isn't fully reconstructed does. Its bare levels, the dipole and the work may therefore be far from a real surface's, and so may the line-up where the crystals hardly bond.", "The joined cell has next to no gap in r²SCAN, so the offsets depend on how the states there are filled.", "The joined cell has rearranged, moving an atom of Cl in CsICl₂ by 2.7 Å, and another search could end elsewhere.", "The crystals have begun to react or mix, and the values include that. These atoms have lost at least half of their shortest bonds to their own crystal, and are bonded to the other: 1 I of CsICl₂ (from Cl to Te) and 1 Cl of CsICl₂ (from I to Al)."]}, "run_times": ["structure search with the learned potential PET-MAD and D3 (176 atoms): 726 s on 16 vCPUs (AMD EPYC).", "r²SCAN+rVV10 potentials and edges of a bulk crystal in our DFT code, 2 runs (4 to 8 atoms): 6 to 8 s each on 16 vCPUs (AMD EPYC, Intel Xeon).", "HSE06 band edges of a bulk crystal in our DFT code, 2 runs (4 to 8 atoms): 6 to 17 s each on 16 vCPUs (AMD EPYC).", "r²SCAN+rVV10 relaxation of a slab in our DFT code, 6 runs (80 to 176 atoms): 131 to 4,495 s each on 16 vCPUs (AMD EPYC, Intel Xeon).", "r²SCAN+rVV10 single point of a slab in our DFT code, 5 runs (80 to 176 atoms): 64 to 640 s each on 16 vCPUs (AMD EPYC, Intel Xeon)."]}